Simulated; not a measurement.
{"formula": "K3Al2Sb3", "space_group": "Cmcm", "property": "Bader charges", "method": {"name": "r²SCAN+rVV10, with Bader's analysis of the density", "program": "our DFT code", "known_error": "In our tests on over 100 crystals, our DFT code's and VASP's mean charges of an element differed by 0.01 e in the median, and by about 0.3 e at most, in perchlorates, where our DFT code's match a calculation with all the electrons."}, "notes": ["Sites are numbered by element in the order of the structure's list, and are given only where an element's atoms differ by 0.05 e or more.", "A Bader charge is not an oxidation state: in a salt it's usually smaller, and in an alloy it also counts how the atoms share the space.", "Our own script averages the atoms' charges, and gives any maximum of the density on a bond between two like atoms of a non-metal or metalloid to those atoms.", "The values leave out spin–orbit coupling.", "The remaining notes are on the crystal's structure and ground state.", "Without spin–orbit coupling, a narrow gap in r²SCAN+rVV10 of a compound of Sb, Te, Hg or Tl can be too wide as well as too narrow."], "values": {"mean_charges_e": {"K": 0.77, "Al": 1.61, "Sb": -1.84}, "charges_of_unlike_sites_e": {"Sb1": -1.9, "Sb2": -1.82}, "mean_basin_volumes_Å3": {"K": 24.3, "Al": 11.1, "Sb": 58.7}}, "structure": {"cell": {"a": 20.839, "b": 7.763, "c": 6.705}, "sites": [["K", "4c", 0, 0.1378, 0.25], ["K", "8g", 0.1794, 0.8251, 0.25], ["Al", "8e", 0.4179, 0, 0], ["Sb", "4c", 0, 0.6894, 0.25], ["Sb", "8g", 0.1507, 0.3091, 0.25]], "relaxed_in": "r²SCAN+rVV10", "starting_structure": "a guess, made by putting other elements into another crystal's structure, and relaxing or resizing it with learned potentials"}, "ground_state": {"method": "r²SCAN+rVV10", "program": "our DFT code", "energy_above_hull_meV_per_atom": 0, "magnetic_order": "none"}, "notes_on_the_results": {"notes": ["The remaining notes are on the crystal's structure and ground state.", "The crystal's relaxation began in space group P2_1/m with 16 atoms in the primitive cell, and ended within 0.03 Å of the higher symmetry of space group Cmcm."]}, "run_times": {"this_property": ["Our DFT code, r²SCAN+rVV10 single point with Bader charges (16 atoms, 72 k-points): 25 s on 16 vCPUs (Intel Xeon)."]}}